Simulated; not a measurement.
{"property": "energy of slip along a plane", "host": "BAs", "host_structure": "zinc-blende", "slip": "slip by 1/2[1 -1 0] on (1 1 1), in the shuffle set", "condition": "−3% of normal strain", "series": ["The slip by 1/2[1 -1 0] on (1 1 1), in the shuffle set in zinc-blende BAs, by normal strain"], "definition": "It's the generalised stacking-fault energy: the excess over the perfect crystal, for each unit of area, as the crystal above a plane slips on that below. Its highest value is the unstable fault energy, and isn't a dislocation's Peierls barrier. On the straight path the atoms and the cell relax only along the normal. Its second half mirrors its first. On the free path they also relax sideways, at right angles to the vector. No atom relaxes along the vector, and the plane keeps its smallest cell, so a lower route may exist. The strain lies along the normal, with the plane's lattice held. Every functional's energy is at r²SCAN's constant normal stress, and counts the work done against that, which is most of the strain's effect, so their agreement on it says little.", "method": "r²SCAN, with plane waves and PAW, in a leaning periodic cell of 16 atoms with no vacuum, and one slip plane in its 21 Å. The learned potential PET-MAD mapped 143 shifts, up to 1.2 Å to either side of the straight path, in the unstrained neutral crystal. Its lowest route gave the free path's starts. The plane waves faded out smoothly about a cutoff of 390 eV, with Gaussian smearing of 0.05 eV, and energies are taken to zero width. It was relaxed on 8×8×1 k-points, and its energy is on 14×14×1. The DFT code's search for lower electronic states ran on each final structure, and included magnetic ones. HSE06, PBEsol and LDA repeated the highest points as single points on r²SCAN's structures, at 300, 300 and 300 eV. The structures were scaled by 0.997 for PBEsol and 0.989 for LDA, which brings the pure host to that functional's own volume. HSE06 took the coarser mesh, and its energies add r²SCAN's change from that to the finer one. There is no spin–orbit coupling, and no vibration or temperature. Neighbours are listed out to 2.53 Å, or to 1.22 times the nearest one's distance if that is more.", "known_errors": "The energy of slip hasn't been checked against measurements. Cells half as long again moved six curves' tops by 0.3% on average. A search on a wider grid, with about four times the points, found no lower unbroken path for any of 20 curves drawn at random. The effect of strain or of carriers hasn't been checked against measurements.", "geometry_r2SCAN": {"vector_in_the_printed_cells_ang": [1.692, -2.93, 0.0], "its_length_ang": 3.383, "gap_between_the_atomic_planes_ang": 2.026}, "straight_path": {"highest_energy_mJ_per_m2": {"r2SCAN": 3425, "HSE06": 3601, "PBEsol": 3129, "LDA": 3226}, "agreement": "The methods agree on the sign. They span 472, or 14% of their mean size.", "its_share_of_the_vector": 0.5, "steepest_slope_r2SCAN_GPa": 35.02, "curve_r2SCAN": {"share_of_the_vector": [0.083, 0.167, 0.25, 0.333, 0.417, 0.5], "energy_mJ_per_m2": [156, 622, 1383, 2344, 3150, 3425], "restoring_stress_GPa": [11.02, 21.96, 31.58, 34.74, 19.79, 0.0], "expansion_along_the_normal_ang": [0.0, 0.01, 0.03, 0.08, 0.15, 0.18], "gap_on_the_mesh_eV": [1.39, 1.14, 0.75, 0.11, 0.0, 0.0], "largest_moment_muB": [0.0, 0.0, 0.0, 0.0, 0.07, 0.09], "shortest_distance_across_the_plane_ang": ["B–As 2.04", "B–As 2.08", "B–As 2.16", "B–As 2.32", "B–As 2.58", "B–As 2.79"]}, "at_the_highest_point_r2SCAN": {"on_the_coarser_mesh_mJ_per_m2": 3449, "nearest_inequivalent_atoms": [{"element": "B", "height_ang": -3.76, "neighbours_ang": "4 As at 2.056", "bader_charge_e": 0.18, "moment_muB": 0.01}, {"element": "As", "height_ang": -1.71, "neighbours_ang": "3 B at 2.043, 1 B at 2.053", "bader_charge_e": -0.12, "moment_muB": 0.02}, {"element": "B", "height_ang": -1.11, "neighbours_ang": "3 As at 2.043", "bader_charge_e": 0.15, "moment_muB": 0.09}, {"element": "As", "height_ang": 1.11, "neighbours_ang": "3 B at 2.065", "bader_charge_e": -0.23, "moment_muB": -0.03}, {"element": "B", "height_ang": 1.78, "neighbours_ang": "1 As at 2.032, 3 As at 2.065", "bader_charge_e": 0.22, "moment_muB": 0.0}, {"element": "As", "height_ang": 3.81, "neighbours_ang": "1 B at 2.032, 3 B at 2.059", "bader_charge_e": -0.2, "moment_muB": -0.0}], "cell_ang": [[3.383, 0.0, 0.0], [1.692, 2.93, 0.0], [0.846, 0.488, 21.621]], "atoms_ang": ["As 1.692 0.977 0.923", "B 3.383 1.953 1.577", "As 3.383 1.953 3.604", "B 5.075 2.930 4.256", "As 5.075 2.930 6.285", "B 1.692 0.977 6.928", "As 1.692 0.977 8.981", "B 3.383 1.953 9.581", "As 0.846 0.488 11.804", "B 2.537 1.465 12.475", "As 2.537 1.465 14.507", "B 4.229 2.442 15.159", "As 4.229 2.442 17.185", "B 0.846 0.488 17.839", "As 0.846 0.488 19.864", "B 2.537 1.465 20.519"]}}, "free_path": {"highest_energy_mJ_per_m2": {"r2SCAN": 3182, "HSE06": 3349, "PBEsol": 2863, "LDA": 2949}, "agreement": "The methods agree on the sign. They span 486, or 16% of their mean size.", "its_share_of_the_vector": 0.5, "curve_r2SCAN": {"share_of_the_vector": [0.083, 0.167, 0.25, 0.333, 0.417, 0.5, 0.583, 0.667, 0.75, 0.833, 0.917], "energy_mJ_per_m2": [156, 616, 1356, 2274, 2979, 3182, 2979, 2274, 1356, 616, 156], "restoring_stress_GPa": [10.96, 21.54, 30.49, 32.23, 16.22, 0.0, -16.22, -32.23, -30.48, -21.54, -10.96], "expansion_along_the_normal_ang": [0.0, 0.01, 0.02, 0.06, 0.1, 0.13, 0.1, 0.05, 0.02, 0.01, 0.0], "move_to_the_side_ang": [-0.02, -0.06, -0.14, -0.25, -0.43, -0.58, -0.43, -0.25, -0.14, -0.06, -0.02], "gap_on_the_mesh_eV": [1.39, 1.11, 0.66, 0.0, 0.0, 0.0, 0.0, 0.0, 0.66, 1.11, 1.39], "largest_moment_muB": [0.0, 0.0, 0.0, 0.0, 0.08, 0.07, 0.08, 0.0, 0.0, 0.0, 0.0], "shortest_distance_across_the_plane_ang": ["B–As 2.04", "B–As 2.08", "B–As 2.16", "B–As 2.31", "B–As 2.56", "B–As 2.80", "B–As 2.56", "B–As 2.31", "B–As 2.16", "B–As 2.08", "B–As 2.04"]}, "at_the_highest_point_r2SCAN": {"on_the_coarser_mesh_mJ_per_m2": 3218, "nearest_inequivalent_atoms": [{"element": "B", "height_ang": -3.73, "neighbours_ang": "1 As at 2.050, 3 As at 2.057", "bader_charge_e": 0.19, "moment_muB": 0.01}, {"element": "As", "height_ang": -1.68, "neighbours_ang": "1 B at 2.021, 3 B at 2.050", "bader_charge_e": -0.13, "moment_muB": 0.01}, {"element": "B", "height_ang": -1.09, "neighbours_ang": "1 As at 2.021, 2 As at 2.050", "bader_charge_e": 0.14, "moment_muB": 0.07}, {"element": "As", "height_ang": 1.09, "neighbours_ang": "1 B at 2.050, 2 B at 2.076", "bader_charge_e": -0.22, "moment_muB": -0.02}, {"element": "B", "height_ang": 1.77, "neighbours_ang": "1 As at 2.028, 1 As at 2.050, 2 As at 2.076", "bader_charge_e": 0.22, "moment_muB": 0.0}, {"element": "As", "height_ang": 3.8, "neighbours_ang": "1 B at 2.028, 3 B at 2.059", "bader_charge_e": -0.2, "moment_muB": -0.0}], "cell_ang": [[3.383, 0.0, 0.0], [1.692, 2.93, 0.0], [0.344, 0.199, 21.565]], "atoms_ang": ["As 1.848 1.067 0.951", "B 3.539 2.043 1.605", "As 3.538 2.043 3.630", "B 5.230 3.019 4.282", "As 5.233 3.021 6.311", "B 1.850 1.068 6.956", "As 1.789 1.033 9.005", "B 3.463 2.000 9.593", "As 0.525 0.303 11.776", "B 2.201 1.271 12.453", "As 2.193 1.266 14.480", "B 3.883 2.242 15.131", "As 3.884 2.242 17.158", "B 0.500 0.289 17.811", "As 0.500 0.289 19.836", "B 2.191 1.265 20.491"]}}, "perfect_crystal_r2SCAN": {"space_group": "F-43m (216)", "unstrained_cell_to_which_the_indices_refer": {"a_ang": 4.785, "b_ang": 4.785, "c_ang": 4.785, "alpha": 90.0, "beta": 90.0, "gamma": 90.0}, "bulk_modulus_at_fixed_shape_and_sites_GPa": 141, "unstrained_gap_eV": 1.38, "stress_xx_yy_zz_GPa_tension_positive": [-1.3, -1.3, -11.4], "atoms": [{"element": "As", "neighbours_ang": "1 B at 2.026, 3 B at 2.060", "bader_charge_e": -0.22}, {"element": "B", "neighbours_ang": "1 As at 2.026, 3 As at 2.060", "bader_charge_e": 0.22}]}, "run_times": ["r²SCAN relaxation of the perfect crystal, in the DFT code (2 atoms): 7 s on 8 vCPUs (AMD EPYC).", "a search of paths of slip on the learned potential PET-MAD (10 atoms): 35 s on 16 vCPUs (AMD EPYC).", "r²SCAN single points of the perfect crystal, in the DFT code (16 atoms): 130 s on 8 vCPUs (Intel Xeon).", "r²SCAN relaxations and single points along a slip, in the DFT code, 3 runs (16 atoms): 184 to 661 s each on 16 vCPUs (AMD EPYC, Intel Xeon, Intel Xeon 6975P-C).", "HSE06 single points on r²SCAN's structures, in the DFT code (16 atoms): 238 s on 16 vCPUs (AMD EPYC 9755).", "PBEsol search for the perfect crystal's volume, in the DFT code (2 atoms): 7 s on 8 vCPUs (AMD EPYC).", "PBEsol single points on r²SCAN's structures, in the DFT code (16 atoms): 104 s on 16 vCPUs (AMD EPYC 9755).", "LDA search for the perfect crystal's volume, in the DFT code (2 atoms): 5 s on 8 vCPUs (Intel Xeon).", "LDA single points on r²SCAN's structures, in the DFT code (16 atoms): 56 s on 16 vCPUs (AMD EPYC 9755)."]}